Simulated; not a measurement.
{"formula": "Zr2Ti3Ga4", "space_group": "P2_1/c", "property": "orbital make-up of the electronic states", "method": {"name": "r²SCAN, with Löwdin's projections of the states", "program": "our DFT code", "known_error": "In our tests on 61 crystals, our DFT code and VASP agreed within 0.05 eV on a centre and 1 point on a share nine times in ten, but another choice of orbitals often changes a share by 10 to 60% of itself, and typically moves a centre by 0.1 eV, or by 0.3 for an early metal's d and 0.7 for a metal's p."}, "notes": ["Our DFT code projects the states on free atoms' orbitals, made orthogonal by Löwdin's method, and our own script averages over energy, so counts and shares are approximate.", "A shell's centre is the mean energy of the middle 80% of its filled states, over all its element's atoms, and its marks are the means around their 10% and 90% points. Its count includes its share of the bonds, so a formally empty shell has one too.", "Energies are from the Fermi level, and states are counted down to −17 eV. A shell may have gaps between its marks, so its centre is a mean and needn't be a level. Weight in a distant band can pull a mark far out, and the centre too.", "Densities of states are of both spins, and are converged to about 5%, except beside narrow peaks and in dips. Those at the Fermi level are averaged over about 0.1 eV, so beside a steep edge they take in its tail.", "The rest of the states lies in shells that aren't named, such as most elements' outer s, or in no orbital, as between the atoms. Most metals' empty p shells aren't projected on, so their neighbours' counts and shares take in part of that weight.", "The remaining notes are on the crystal's structure and ground state.", "r²SCAN can give a metal moments that are too large, or that the real one lacks, and can choose the wrong order."], "caution": "The crystal's structure or ground state is in some doubt; see the notes after the results.", "structure": {"cell": {"a": 7.031, "b": 7.018, "c": 6.822, "beta": 109.64}, "sites": [["Zr", "4e", 0.309, 0.168, 0.4325], ["Ti", "2a", 0, 0, 0], ["Ti", "4e", 0.2482, 0.6817, 0.2549], ["Ga", "4e", 0.012, 0.1274, 0.6327], ["Ga", "4e", 0.424, 0.5369, 0.6443]], "relaxed_in": "r²SCAN", "starting_structure": "a guess, made by putting other elements into another crystal's structure, and relaxing or resizing it with learned potentials"}, "values": {"filled_shells": {"Zr 4d": {"electrons_per_atom": 3.0, "centre_eV": -1.61, "lower_mark_eV": -5.2, "upper_mark_eV": -0.3}, "Ti 3d": {"electrons_per_atom": 2.8, "centre_eV": -1.27, "lower_mark_eV": -4.1, "upper_mark_eV": -0.3}, "Ga 4s": {"electrons_per_atom": 1.1, "centre_eV": -6.57, "lower_mark_eV": -8.4, "upper_mark_eV": -3.7}, "Ga 4p": {"electrons_per_atom": 2.5, "centre_eV": -2.21, "lower_mark_eV": -5.6, "upper_mark_eV": -0.8}}, "states_at_the_fermi_level_per_eV_per_atom": 0.58, "mean_states_per_eV_per_atom_in_ranges_from_the_fermi_level": {"−1.5 to 0 eV": 1.0, "−0.3 to 0 eV": 0.67, "0 to 0.3 eV": 0.59, "0 to 1.5 eV": 0.57}, "shares_at_the_fermi_level_percent": {"Ti 3d": 54, "Zr 4d": 31, "Ga 4p": 12, "Ga 4s": 1, "the rest": 3}, "states_at_the_fermi_level_per_eV_per_atom_of_its_element": {"Zr 4d": 0.8, "Ti 3d": 0.94, "Ga 4s": 0.009, "Ga 4p": 0.15}}, "ground_state": {"method": "r²SCAN", "program": "our DFT code", "energy_above_hull_meV_per_atom": 0, "magnetic_order": "antiferromagnetic", "kind_of_order_is_decided_in_this_method": false}, "notes_on_the_results": {"notes": ["Within 1.5 eV of the Fermi level the density of states, per eV and atom and averaged over about 0.1 eV, is highest (1.26) at −1.30 eV. It stays above half of that from −1.88 to −0.08 eV, which reaches beyond those 1.5 eV. Within 1.5 eV of the Fermi level it is lowest (0.32) at +1.10 eV.", "The remaining notes are on the crystal's structure and ground state.", "The magnetic order is undecided, since the lowest states are too close to rank with confidence."]}, "run_times": {"this_property": ["Our DFT code, r²SCAN single point with density of states (36 atoms, 90 k-points, 500-point k-mesh for the density of states, spin-polarised): 9.8 min on 16 vCPUs (Intel Xeon)."]}}